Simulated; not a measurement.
{"formula": "Y3InS", "space_group": "Cmcm", "property": "plasma frequency and Fermi velocity", "method": {"name": "r²SCAN+rVV10", "program": "The DFT code and BoltzTraP2 26.3.1", "known_error": "In our tests on 28 metals, its plasma frequencies missed the measured ones by 13% in the median and were mostly too high, most of all in the magnets Fe and FeSn, at 1.7 and 2.6 times the measured."}, "notes": ["BoltzTraP2 interpolated the bands from 204 irreducible k-points. The sums over the Fermi surface are at 300 K, without spin–orbit coupling. The plasma frequency is Drude's, unscreened. All electrons are taken to have one mean free path λ, which isn't calculated. Correlations that make electrons heavier are left out.", "These are the figures of the magnetic order that is given, and can change much with that order."], "caution": "The crystal's structure or ground state is in some doubt; see the notes after the results.", "values": {"plasma_frequency_eV": 2.67, "rms_fermi_velocity_1e5_m_per_s": 3.76, "resistivity_times_mean_free_path_1e-16_ohm_m2": 28.3, "lowest_plasma_frequency_eV": 0.91, "highest_plasma_frequency_eV": 4.13, "resistivity_times_mean_free_path_along_best_axis_1e-16_ohm_m2": 12.8, "resistivity_times_mean_free_path_along_worst_axis_1e-16_ohm_m2": 155}, "structure": {"cell": {"a": 3.929, "b": 12.971, "c": 10.291}, "sites": [["Y", "4c", 0, 0.0542, 0.25], ["Y", "8f", 0, 0.3614, 0.0504], ["In", "4c", 0, 0.7474, 0.25], ["S", "4a", 0, 0, 0]], "relaxed_in": "r²SCAN+rVV10", "starting_structure": "a guess, made by putting other elements into another crystal's structure, and relaxing or resizing it with learned potentials"}, "ground_state": {"method": "r²SCAN+rVV10", "program": "dft", "energy_above_hull_meV_per_atom": 0, "magnetic_order": "antiferromagnetic"}, "notes_on_the_results": {"notes": ["The plasma frequency is 4.13 eV along a, 1.85 along c and 0.91 along b, with a root mean square of 2.67. On their own k-mesh, these sums have 0.51 states per eV and atom at the Fermi level.", "The resistivity times λ is 12.8 × 10⁻¹⁶ Ω m² along a, 46.9 along c and 155 along b, with a harmonic mean of 28.3.", "The remaining notes are on the crystal's structure and ground state.", "Learned potentials relaxed some other structures of this formula and put them higher, and DFT didn't calculate them, so one may still be lower.", "Only some starts reach its moments, and DFT often gives such a metal moments that the real one lacks, so this one's may not be real."]}, "run_times": {"this_property": ["r²SCAN+rVV10 single point with band energies, 5 runs (20 atoms, 216 k-points, spin-polarised): from 60 s (bands at 36 k-points) to 2.6 min (bands at 320 k-points) on 16 vCPUs (AMD EPYC), summing to 8.8 min.", "BoltzTraP2, band interpolation and Boltzmann transport, 3 runs (20 atoms, 24 bands): from 3 s (204 irreducible k-points) to 5 s (36 irreducible k-points) on 4 vCPUs (AMD EPYC), summing to 12 s.", "Together these used 2.4 vCPU-hours."]}}